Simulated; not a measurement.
{"formula": "Li2RhGe2", "space_group": "R-3m", "property": "orbital make-up of the electronic states", "method": {"name": "r²SCAN, with Löwdin's projections of the states", "program": "our DFT code", "known_error": "In our tests on 61 crystals, our DFT code and VASP agreed within 0.05 eV on a centre and 1 point on a share nine times in ten, but another choice of orbitals often changes a share by 10 to 60% of itself, and typically moves a centre by 0.1 eV, or by 0.3 for an early metal's d and 0.7 for a metal's p."}, "notes": ["Our DFT code projects the states on free atoms' orbitals, made orthogonal by Löwdin's method, and our own script averages over energy, so counts and shares are approximate.", "A shell's centre is the mean energy of the middle 80% of its filled states, over all its element's atoms, and its marks are the means around their 10% and 90% points. Its count includes its share of the bonds, so a formally empty shell has one too.", "Energies are from the Fermi level, and states are counted down to −12 eV, or −17 for Ge 4s and Ge 4p. A shell may have gaps between its marks, so its centre is a mean and needn't be a level. Weight in a distant band can pull a mark far out, and the centre too.", "Densities of states are of both spins, and are converged to about 5%, except beside narrow peaks and in dips. Those at the Fermi level are averaged over about 0.1 eV, so beside a steep edge they take in its tail.", "The rest of the states lies in shells that aren't named, such as most elements' outer s, or in no orbital, as between the atoms. Most metals' empty p shells aren't projected on, so their neighbours' counts and shares take in part of that weight."], "values": {"filled_shells": {"Rh 4d": {"electrons_per_atom": 8.5, "centre_eV": -2.83, "lower_mark_eV": -4.9, "upper_mark_eV": -1.3}, "Ge 4s": {"electrons_per_atom": 1.4, "centre_eV": -8.97, "lower_mark_eV": -11.1, "upper_mark_eV": -3.8}, "Ge 4p": {"electrons_per_atom": 3.0, "centre_eV": -3.47, "lower_mark_eV": -7.1, "upper_mark_eV": -0.7}}, "states_at_the_fermi_level_per_eV_per_atom": 0.25, "mean_states_per_eV_per_atom_in_ranges_from_the_fermi_level": {"−1.5 to 0 eV": 0.34, "−0.3 to 0 eV": 0.27, "0 to 0.3 eV": 0.23, "0 to 1.5 eV": 0.23}, "shares_at_the_fermi_level_percent": {"Ge 4p": 59, "Rh 4d": 26, "Ge 4s": 6, "the rest": 9}, "states_at_the_fermi_level_per_eV_per_atom_of_its_element": {"Rh 4d": 0.32, "Ge 4s": 0.036, "Ge 4p": 0.37}}, "structure": {"cell": {"a": 4.161, "c": 13.652}, "sites": [["Li", "6c", 0, 0, 0.1996], ["Rh", "3a", 0, 0, 0], ["Ge", "6c", 0, 0, 0.4011]], "relaxed_in": "r²SCAN", "starting_structure": "a guess, made by putting other elements into another crystal's structure, and relaxing or resizing it with learned potentials"}, "ground_state": {"method": "r²SCAN", "program": "our DFT code", "energy_above_hull_meV_per_atom": 0, "magnetic_order": "none"}, "notes_on_the_results": {"notes": ["Within 1.5 eV of the Fermi level the density of states, per eV and atom and averaged over about 0.1 eV, is highest (0.43) at the lower end of that range. Within 1.5 eV of the Fermi level it is lowest (0.11) at +0.85 eV."]}, "run_times": {"this_property": ["Our DFT code, r²SCAN single point with density of states (5 atoms, 10×10×10 k-mesh, 19×19×19 k-mesh for the density of states): 14 s on 16 vCPUs (Intel Xeon)."]}}